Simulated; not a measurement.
{"series": "Thermal ALD on W(110) with O2 and then H2", "what_changes": "the metal's precursor", "about": "These values are gathered from the members' own records, and the series may have further members that aren't given here. A pair of members is compared in the methods that have both. The methods disagree on it if two put it in opposite orders, each by more than any stated margin, and it's otherwise too close to tell if one is within that margin. Signs are counted likewise. A percentage is null where the mean size is within the margin. Agreement between methods doesn't show that they're right.", "quantities": [{"quantity": "the lowest temperature at which the film grows, limited or not, in K", "methods_and_checks": ["Our own mean-field simulations of thermal ALD on one face of the film, every 25 °C from 50 to 650 °C, with rate constants from plane-wave DFT: rev-vdW-DF2's structures and vibrations, and each functional's single points. Doses are 10 Pa of the precursor for 2 s and 100 Pa of each co-reactant for 10 s. optB88-vdW is close kin to rev-vdW-DF2, and RPBE has no dispersion, which can give a molecule a false barrier to landing. The model has only the film's own surface and buries free carbon only where a quantity says so, so it can miss the decomposition that ends a real window. It assumes that by-products never return, so that an uphill cycle can run, that a dose of Si or B limits itself, and that just one layer of a compound film can react in a cycle, and mixes freely. It also assumes that H and a co-reactant's own species don't crowd the precursor's, though in DFT's layers they do. Many windows rest on that, so a note gives rev-vdW-DF2's value with shared crowding where it differs. Each cycle has its own list of steps, whose choice can change a carbon-bearing precursor's growth hundreds of times, and decide whether there is any. A full layer can jam, since a step's products need their whole size in it, which can give a false lack of growth. Growth can be very sensitive to those sizes: making one residue 7% smaller cut one cycle's a hundredfold, and giving fragments that differ only in H their own sizes, in place of one, moved some onsets by over 200 K, in several functionals alike. Growth counts as the film's where it's near its composition, the precursor doesn't go on depositing with its residues, and no one foreign solid stays favoured, with over one atom a nm² of its foreign elements on the face, through all the doses (in unlimited growth, the precursor's) of the last cycle, or of most of the last ones where they swing. One usually is after some dose, so a real film may be impure. Growth doesn't count as self-limited where a longer dose of the precursor, or of a co-reactant with Al or Zn, was found to raise the deposit steeply, to several layers. All four functionals put every checked deposition from a halide, a carbonyl or RuO4 too far uphill, by about half of its enthalpy's mean size, so a lack of growth, or etching, may be false even where they agree. This model missed our pass mark against published processes (70% of each outcome right, and temperatures within 50 K, better than guessing their median and 75% in order). So did an earlier version, whose cases guided its changes. It ran at its own doses, on flat faces, and is fitted to no case, but wasn't built blind to any. Growth counted, self-limited or not, at any temperature that the paper tried, unless one foreign solid stayed favoured. The figures are rev-vdW-DF2's. Its new cases are too few for a pass. Of 6 processes that grew the metal, it grew it in 3, but all of those are just old cases with one more dose. In 6 that grew an oxide or a nitride, it grew no metal, but nothing else either. For 7 precursors, its temperatures of decomposition were a mean 219 K from the published ones (42% of the absolute temperature; +162 K with its sign), or 120 K (23%; +40 K) if their carbon can become graphite, against 85 K for guessing their median. Many of the published ones are only upper bounds, and one is disputed. On the old cases, which are no test of the changes, it grew the metal in 19 of the 24 that did (RPBE in 4, and rev-vdW-DF2 in 2 if every adsorbate crowds every other), and wrongly in 3 of the 11 that didn't. It was off by 78 K (16%; +58 K) in 18 lowest reported temperatures of growth, against 47 K for guessing, and by 267 K (50%; +255 K) in 8 of decomposition, or 126 K (24%; +37 K) with graphite, against 86 K. Temperatures outside 50 to 650 °C count as those ends, and without graphite 9 of the 15 precursors didn't decompose below 650 °C. Most of the processes that grew the metal burn the ligands of Ru, Rh or Ir, and none confirms the model's growth from a chloride, or of a silicide or an aluminide. The model also missed our pass mark on published processes for Co, Cu, Ni, Pt, W and four nitrides, with no silicide or aluminide among them. They were listed beforehand, but the model was then changed after runs on closely related cycles, and a few weren't calculated. In rev-vdW-DF2 it grew the metal in 13 of 15 that did (7 if every adsorbate crowds every other, and 4 in RPBE), though two of those were only a Cu precursor's own decomposition. The count stayed at 13 until more of nitrogen's steps were added, which made it 14, but that came after these results had been seen, so the gain is no test. It grew the metal in just 2 of 12 more that had been set aside as poorer tests. It grew a conducting nitride in 2 of 10 that did, and only from 450 °C. Of 28 that gave an oxide, another nitride or nothing, it wrongly grew the conductor in 11 (4 with that crowding), and nothing in 14. With O₂ or O₃ as the only co-reactant, all 12 processes of Co, Cu, Ni and W really gave oxides, but it gave the metal in 7. It was off by a mean 122 K (23% of the absolute temperature; +89 K with its sign) in 11 lowest reported temperatures of growth, most of all on the nitrides, against 79 K for guessing their median. In 11 temperatures of decomposition, many only bounds and none on Cu or Ni, it was off by 264 K (51%; +264 K), or 135 K (26%; +84 K) with graphite, against 66 K. Those figures count as 650 °C the 2 that didn't grow below that, and the 7 that didn't decompose (1 with graphite)."], "members": [{"member": "W((CH3)3CN)2(N(CH3)2)2", "note": "None up to 923 K in RPBE. With shared crowding, none. At 475 °C rev-vdW-DF2 favours solid WC after W((CH3)3CN)2(N(CH3)2)2, by 0.25 eV an atom; and W17O47 after O2, by 1.60 eV an atom; and W17O47 after H2, by 0.04 eV an atom. The model keeps such atoms on top, for another dose to remove, so a real film may be less pure, or that solid. The precursor's carbon has no sink in the model's main runs, so any that stays shuts the face, and limits the growth by assumption. A lack of deposition by the precursor alone, or a window's upper end, is therefore no sign that it's stable. In the other limit, if its carbon can also become graphite with no barrier, which may be too easy, the precursor alone first goes on depositing at 450 °C in rev-vdW-DF2. Only bare C atoms and chains become graphite, so any other fragments can jam the face, and delay that by over 100 K. Near or below the simulated amounts of O*, DFT's layers rebuild the face or react, so their saturation is unsure, and a real face may go on reacting.", "rev-vdW-DF2": 748.0, "r²SCAN+rVV10": 798.0, "optB88-vdW": 748.0}, {"member": "W(C6H6)2", "note": "None up to 923 K in RPBE. With shared crowding, none. The cycles already deposit from 623 K in r²SCAN+rVV10 (solid WO2) and 573 K in optB88-vdW (solid W17O47), and only the favouring of that solid keeps this from counting. How much of it would form wasn't calculated. At 350 °C rev-vdW-DF2 favours solid WC after W(C6H6)2, by 0.44 eV an atom; and W17O47 after O2, by 1.70 eV an atom; and W17O47 after H2, by 0.49 eV an atom. The model keeps such atoms on top, for another dose to remove, so a real film may be less pure, or that solid. The precursor's carbon has no sink in the model's main runs, so any that stays shuts the face, and limits the growth by assumption. A lack of deposition by the precursor alone, or a window's upper end, is therefore no sign that it's stable. In the other limit, if its carbon can also become graphite with no barrier, which may be too easy, the precursor alone first goes on depositing at 200 °C in rev-vdW-DF2. Only bare C atoms and chains become graphite, so any other fragments can jam the face, and delay that by over 100 K. Near or below the simulated amounts of O*, DFT's layers rebuild the face or react, so their saturation is unsure, and a real face may go on reacting.", "rev-vdW-DF2": 573.0, "r²SCAN+rVV10": 698.0, "optB88-vdW": 598.0}, {"member": "W(CH3)6", "note": "None up to 923 K in RPBE. With shared crowding, none. The cycles already deposit from 373 K in rev-vdW-DF2 (solid W17O47), 323 K in r²SCAN+rVV10 (solid W17O47) and 323 K in optB88-vdW (solid W17O47), and only the favouring of that solid keeps this from counting. How much of it would form wasn't calculated. At 300 °C rev-vdW-DF2 favours solid C after W(CH3)6, by 0.58 eV an atom; and W17O47 after O2, by 1.75 eV an atom; and W17O47 after H2, by 0.67 eV an atom. The model keeps such atoms on top, for another dose to remove, so a real film may be less pure, or that solid. The precursor's carbon has no sink in the model's main runs, so any that stays shuts the face, and limits the growth by assumption. A lack of deposition by the precursor alone, or a window's upper end, is therefore no sign that it's stable. In the other limit, if its carbon can also become graphite with no barrier, which may be too easy, the precursor alone first goes on depositing at 100 °C in rev-vdW-DF2. Only bare C atoms and chains become graphite, so any other fragments can jam the face, and delay that by over 100 K. At 125 °C in r²SCAN+rVV10 the cycles don't settle, but swing, and their mean is given. Such swings need the model's uniform layer, and may not be real. Near or below the simulated amounts of O*, DFT's layers rebuild the face or react, so their saturation is unsure, and a real face may go on reacting.", "rev-vdW-DF2": 448.0, "r²SCAN+rVV10": 548.0, "optB88-vdW": 548.0}, {"member": "W(CO)6", "note": "None up to 923 K in RPBE. With shared crowding, none. The cycles already deposit from 398 K in rev-vdW-DF2 (solid W17O47), 423 K in r²SCAN+rVV10 (solid W17O47) and 348 K in optB88-vdW (solid W17O47), and only the favouring of that solid keeps this from counting. How much of it would form wasn't calculated. The precursor's carbon has no sink in the model's main runs, so any that stays shuts the face, and limits the growth by assumption. A lack of deposition by the precursor alone, or a window's upper end, is therefore no sign that it's stable. In the other limit, if its carbon can also become graphite with no barrier, which may be too easy, the precursor alone still stops up to 650 °C in rev-vdW-DF2. Other residues, or fragments that don't reach bare C, can still shut the face, so that is no sign of stability either. Growth counts as self-limited at 625 to 650 °C in optB88-vdW, but may not be saturated, since at up to 100 K less the deposit rises steeply with a longer dose. Near or below the simulated amounts of O*, DFT's layers rebuild the face or react, so their saturation is unsure, and a real face may go on reacting.", "rev-vdW-DF2": 698.0, "r²SCAN+rVV10": 698.0, "optB88-vdW": 648.0}, {"member": "WBr5", "note": "None up to 923 K in rev-vdW-DF2, r²SCAN+rVV10, optB88-vdW and RPBE. WBr4 (which is assumed to be as volatile as WCl4) leaves as fast as its vapour pressure in the model allows at 150 °C in rev-vdW-DF2; 200 °C in optB88-vdW. That rate is an upper bound, and the pressure can be several powers of ten off, so any etching, onset or end of growth there is unsure. Near or below the simulated amounts of O*, DFT's layers rebuild the face or react, so their saturation is unsure, and a real face may go on reacting."}, {"member": "WCl5", "note": "None up to 923 K in rev-vdW-DF2, r²SCAN+rVV10, optB88-vdW and RPBE. WCl4 leaves as fast as its vapour pressure in the model allows at 125 °C in rev-vdW-DF2; 75 °C in r²SCAN+rVV10; 150 °C in optB88-vdW. That rate is an upper bound, and the pressure can be several powers of ten off, so any etching, onset or end of growth there is unsure. Near or below the simulated amounts of O*, DFT's layers rebuild the face or react, so their saturation is unsure, and a real face may go on reacting."}, {"member": "WCl6", "note": "None up to 923 K in rev-vdW-DF2, r²SCAN+rVV10, optB88-vdW and RPBE. WCl5 leaves as fast as its vapour pressure in the model allows at 50 °C in optB88-vdW. That rate is an upper bound, and the pressure can be several powers of ten off, so any etching, onset or end of growth there is unsure. Near or below the simulated amounts of O*, DFT's layers rebuild the face or react, so their saturation is unsure, and a real face may go on reacting."}, {"member": "WH2Cp2", "note": "With shared crowding, none. The cycles already deposit from 523 K in rev-vdW-DF2 (solid W17O47), 573 K in r²SCAN+rVV10 (solid W17O47), 548 K in optB88-vdW (solid W17O47) and 423 K in RPBE (solid W17O47), and only the favouring of that solid keeps this from counting. How much of it would form wasn't calculated. At 350 °C rev-vdW-DF2 favours solid C after WH2Cp2, by 1.41 eV an atom; and W17O47 after O2, by 1.70 eV an atom; and W17O47 after H2, by 0.49 eV an atom. The model keeps such atoms on top, for another dose to remove, so a real film may be less pure, or that solid. As the precursor lands, a ligand already lets go of much of its hold on the metal, so its binding includes that, and its first barriers aren't those of the whole molecule. Whether a search finds such a form is partly chance, and can make similar precursors' binding differ by over 2 eV. The precursor's carbon has no sink in the model's main runs, so any that stays shuts the face, and limits the growth by assumption. A lack of deposition by the precursor alone, or a window's upper end, is therefore no sign that it's stable. In the other limit, if its carbon can also become graphite with no barrier, which may be too easy, the precursor alone first goes on depositing at 150 °C in rev-vdW-DF2. Only bare C atoms and chains become graphite, so any other fragments can jam the face, and delay that by over 100 K. Near or below the simulated amounts of O*, DFT's layers rebuild the face or react, so their saturation is unsure, and a real face may go on reacting.", "rev-vdW-DF2": 573.0, "r²SCAN+rVV10": 648.0, "optB88-vdW": 573.0, "RPBE": 598.0}, {"member": "WO2Cl2", "note": "None up to 923 K in rev-vdW-DF2, r²SCAN+rVV10, optB88-vdW and RPBE. In rev-vdW-DF2 WO2Cl2's dose is over 10,000 times its vapour pressure at 50 °C, so it would probably just condense there. The model doesn't let it, so any growth there may be false. Near or below the simulated amounts of O*, DFT's layers rebuild the face or react, so their saturation is unsure, and a real face may go on reacting."}, {"member": "WOCl4", "note": "None up to 923 K in rev-vdW-DF2, r²SCAN+rVV10, optB88-vdW and RPBE. WCl4 leaves as fast as its vapour pressure in the model allows at 75 °C in r²SCAN+rVV10. That rate is an upper bound, and the pressure can be several powers of ten off, so any etching, onset or end of growth there is unsure. Near or below the simulated amounts of O*, DFT's layers rebuild the face or react, so their saturation is unsure, and a real face may go on reacting."}], "agreement": {"margin": 25.0, "all methods but RPBE": {"on_each_member's_sign": {"agree": 5, "disagree": 0}, "on_each_pair's_order": {"agree": 7, "disagree": 0, "too_close_to_tell": 3}}, "all methods": {"on_each_member's_sign": {"agree": 5, "disagree": 0}, "on_each_pair's_order": {"agree": 7, "disagree": 0, "too_close_to_tell": 3}}, "r²SCAN+rVV10 against rev-vdW-DF2": {"on_each_member's_sign": {"agree": 5, "disagree": 0}, "on_each_pair's_order": {"agree": 8, "disagree": 0, "too_close_to_tell": 2}, "mean_difference": 70.0, "mean_absolute_difference_as_percent_of_the_mean_size": 11.5, "mean_absolute_difference_in_changes_between_members_as_percent_of_their_mean_size": 41.4}, "optB88-vdW against rev-vdW-DF2": {"on_each_member's_sign": {"agree": 5, "disagree": 0}, "on_each_pair's_order": {"agree": 8, "disagree": 0, "too_close_to_tell": 2}, "mean_difference": 15.0, "mean_absolute_difference_as_percent_of_the_mean_size": 5.8, "mean_absolute_difference_in_changes_between_members_as_percent_of_their_mean_size": 44.8}}}, {"quantity": "the lowest temperature at which one dose of the precursor by itself leaves a C atom a nm² in broken ligands, in K", "methods_and_checks": ["Our own mean-field simulations of thermal ALD on one face of the film, every 25 °C from 50 to 650 °C, with rate constants from plane-wave DFT: rev-vdW-DF2's structures and vibrations, and each functional's single points. Doses are 10 Pa of the precursor for 2 s and 100 Pa of each co-reactant for 10 s. optB88-vdW is close kin to rev-vdW-DF2, and RPBE has no dispersion, which can give a molecule a false barrier to landing. The model has only the film's own surface and buries free carbon only where a quantity says so, so it can miss the decomposition that ends a real window. It assumes that by-products never return, so that an uphill cycle can run, that a dose of Si or B limits itself, and that just one layer of a compound film can react in a cycle, and mixes freely. It also assumes that H and a co-reactant's own species don't crowd the precursor's, though in DFT's layers they do. Many windows rest on that, so a note gives rev-vdW-DF2's value with shared crowding where it differs. Each cycle has its own list of steps, whose choice can change a carbon-bearing precursor's growth hundreds of times, and decide whether there is any. A full layer can jam, since a step's products need their whole size in it, which can give a false lack of growth. Growth can be very sensitive to those sizes: making one residue 7% smaller cut one cycle's a hundredfold, and giving fragments that differ only in H their own sizes, in place of one, moved some onsets by over 200 K, in several functionals alike. Growth counts as the film's where it's near its composition, the precursor doesn't go on depositing with its residues, and no one foreign solid stays favoured, with over one atom a nm² of its foreign elements on the face, through all the doses (in unlimited growth, the precursor's) of the last cycle, or of most of the last ones where they swing. One usually is after some dose, so a real film may be impure. Growth doesn't count as self-limited where a longer dose of the precursor, or of a co-reactant with Al or Zn, was found to raise the deposit steeply, to several layers. All four functionals put every checked deposition from a halide, a carbonyl or RuO4 too far uphill, by about half of its enthalpy's mean size, so a lack of growth, or etching, may be false even where they agree. This model missed our pass mark against published processes (70% of each outcome right, and temperatures within 50 K, better than guessing their median and 75% in order). So did an earlier version, whose cases guided its changes. It ran at its own doses, on flat faces, and is fitted to no case, but wasn't built blind to any. Growth counted, self-limited or not, at any temperature that the paper tried, unless one foreign solid stayed favoured. The figures are rev-vdW-DF2's. Its new cases are too few for a pass. Of 6 processes that grew the metal, it grew it in 3, but all of those are just old cases with one more dose. In 6 that grew an oxide or a nitride, it grew no metal, but nothing else either. For 7 precursors, its temperatures of decomposition were a mean 219 K from the published ones (42% of the absolute temperature; +162 K with its sign), or 120 K (23%; +40 K) if their carbon can become graphite, against 85 K for guessing their median. Many of the published ones are only upper bounds, and one is disputed. On the old cases, which are no test of the changes, it grew the metal in 19 of the 24 that did (RPBE in 4, and rev-vdW-DF2 in 2 if every adsorbate crowds every other), and wrongly in 3 of the 11 that didn't. It was off by 78 K (16%; +58 K) in 18 lowest reported temperatures of growth, against 47 K for guessing, and by 267 K (50%; +255 K) in 8 of decomposition, or 126 K (24%; +37 K) with graphite, against 86 K. Temperatures outside 50 to 650 °C count as those ends, and without graphite 9 of the 15 precursors didn't decompose below 650 °C. Most of the processes that grew the metal burn the ligands of Ru, Rh or Ir, and none confirms the model's growth from a chloride, or of a silicide or an aluminide. The model also missed our pass mark on published processes for Co, Cu, Ni, Pt, W and four nitrides, with no silicide or aluminide among them. They were listed beforehand, but the model was then changed after runs on closely related cycles, and a few weren't calculated. In rev-vdW-DF2 it grew the metal in 13 of 15 that did (7 if every adsorbate crowds every other, and 4 in RPBE), though two of those were only a Cu precursor's own decomposition. The count stayed at 13 until more of nitrogen's steps were added, which made it 14, but that came after these results had been seen, so the gain is no test. It grew the metal in just 2 of 12 more that had been set aside as poorer tests. It grew a conducting nitride in 2 of 10 that did, and only from 450 °C. Of 28 that gave an oxide, another nitride or nothing, it wrongly grew the conductor in 11 (4 with that crowding), and nothing in 14. With O₂ or O₃ as the only co-reactant, all 12 processes of Co, Cu, Ni and W really gave oxides, but it gave the metal in 7. It was off by a mean 122 K (23% of the absolute temperature; +89 K with its sign) in 11 lowest reported temperatures of growth, most of all on the nitrides, against 79 K for guessing their median. In 11 temperatures of decomposition, many only bounds and none on Cu or Ni, it was off by 264 K (51%; +264 K), or 135 K (26%; +84 K) with graphite, against 66 K. Those figures count as 650 °C the 2 that didn't grow below that, and the 7 that didn't decompose (1 with graphite)."], "members": [{"member": "W((CH3)3CN)2(N(CH3)2)2", "note": "Perhaps lower in rev-vdW-DF2, r²SCAN+rVV10, optB88-vdW and RPBE. The precursor's carbon has no sink in the model's main runs, so any that stays shuts the face, and limits the growth by assumption. A lack of deposition by the precursor alone, or a window's upper end, is therefore no sign that it's stable. In the other limit, if its carbon can also become graphite with no barrier, which may be too easy, the precursor alone first goes on depositing at 450 °C in rev-vdW-DF2. Only bare C atoms and chains become graphite, so any other fragments can jam the face, and delay that by over 100 K.", "rev-vdW-DF2": 323.0, "r²SCAN+rVV10": 323.0, "optB88-vdW": 323.0, "RPBE": 323.0}, {"member": "W(C6H6)2", "note": "None up to 923 K in RPBE. Perhaps lower in rev-vdW-DF2, r²SCAN+rVV10 and optB88-vdW. The precursor's carbon has no sink in the model's main runs, so any that stays shuts the face, and limits the growth by assumption. A lack of deposition by the precursor alone, or a window's upper end, is therefore no sign that it's stable. In the other limit, if its carbon can also become graphite with no barrier, which may be too easy, the precursor alone first goes on depositing at 200 °C in rev-vdW-DF2. Only bare C atoms and chains become graphite, so any other fragments can jam the face, and delay that by over 100 K.", "rev-vdW-DF2": 323.0, "r²SCAN+rVV10": 323.0, "optB88-vdW": 323.0}, {"member": "W(CH3)6", "note": "None up to 923 K in RPBE. Perhaps lower in rev-vdW-DF2, r²SCAN+rVV10 and optB88-vdW. The precursor's carbon has no sink in the model's main runs, so any that stays shuts the face, and limits the growth by assumption. A lack of deposition by the precursor alone, or a window's upper end, is therefore no sign that it's stable. In the other limit, if its carbon can also become graphite with no barrier, which may be too easy, the precursor alone first goes on depositing at 100 °C in rev-vdW-DF2. Only bare C atoms and chains become graphite, so any other fragments can jam the face, and delay that by over 100 K.", "rev-vdW-DF2": 323.0, "r²SCAN+rVV10": 323.0, "optB88-vdW": 323.0}, {"member": "W(CO)6", "note": "None up to 923 K in RPBE. Perhaps lower in r²SCAN+rVV10 and optB88-vdW. The precursor's carbon has no sink in the model's main runs, so any that stays shuts the face, and limits the growth by assumption. A lack of deposition by the precursor alone, or a window's upper end, is therefore no sign that it's stable. In the other limit, if its carbon can also become graphite with no barrier, which may be too easy, the precursor alone still stops up to 650 °C in rev-vdW-DF2. Other residues, or fragments that don't reach bare C, can still shut the face, so that is no sign of stability either. Near or below the simulated amounts of O*, DFT's layers rebuild the face or react, so their saturation is unsure, and a real face may go on reacting.", "rev-vdW-DF2": 548.0, "r²SCAN+rVV10": 323.0, "optB88-vdW": 323.0}, {"member": "WH2Cp2", "note": "Perhaps lower in rev-vdW-DF2, r²SCAN+rVV10, optB88-vdW and RPBE. As the precursor lands, a ligand already lets go of much of its hold on the metal, so its binding includes that, and its first barriers aren't those of the whole molecule. Whether a search finds such a form is partly chance, and can make similar precursors' binding differ by over 2 eV. The precursor's carbon has no sink in the model's main runs, so any that stays shuts the face, and limits the growth by assumption. A lack of deposition by the precursor alone, or a window's upper end, is therefore no sign that it's stable. In the other limit, if its carbon can also become graphite with no barrier, which may be too easy, the precursor alone first goes on depositing at 150 °C in rev-vdW-DF2. Only bare C atoms and chains become graphite, so any other fragments can jam the face, and delay that by over 100 K.", "rev-vdW-DF2": 323.0, "r²SCAN+rVV10": 323.0, "optB88-vdW": 323.0, "RPBE": 323.0}], "agreement": {"margin": 25.0, "all methods but RPBE": {"on_each_member's_sign": {"agree": 5, "disagree": 0}, "on_each_pair's_order": {"agree": 0, "disagree": 0, "too_close_to_tell": 10}}, "all methods": {"on_each_member's_sign": {"agree": 5, "disagree": 0}, "on_each_pair's_order": {"agree": 0, "disagree": 0, "too_close_to_tell": 10}}, "r²SCAN+rVV10 against rev-vdW-DF2": {"on_each_member's_sign": {"agree": 5, "disagree": 0}, "on_each_pair's_order": {"agree": 0, "disagree": 0, "too_close_to_tell": 10}, "mean_difference": -45.0, "mean_absolute_difference_as_percent_of_the_mean_size": 12.2, "mean_absolute_difference_in_changes_between_members_as_percent_of_their_mean_size": 100.0}, "optB88-vdW against rev-vdW-DF2": {"on_each_member's_sign": {"agree": 5, "disagree": 0}, "on_each_pair's_order": {"agree": 0, "disagree": 0, "too_close_to_tell": 10}, "mean_difference": -45.0, "mean_absolute_difference_as_percent_of_the_mean_size": 12.2, "mean_absolute_difference_in_changes_between_members_as_percent_of_their_mean_size": 100.0}, "RPBE against rev-vdW-DF2": {"on_each_member's_sign": {"agree": 2, "disagree": 0}, "on_each_pair's_order": {"agree": 0, "disagree": 0, "too_close_to_tell": 1}, "mean_difference": 0.0, "mean_absolute_difference_as_percent_of_the_mean_size": 0.0, "mean_absolute_difference_in_changes_between_members_as_percent_of_their_mean_size": null}}}, {"quantity": "the lowest temperature at which the precursor by itself goes on depositing if its carbon can also become graphite with no barrier, in K", "methods_and_checks": ["Our own mean-field simulations of thermal ALD on one face of the film, every 25 °C from 50 to 650 °C, with rate constants from plane-wave DFT: rev-vdW-DF2's structures and vibrations, and each functional's single points. Doses are 10 Pa of the precursor for 2 s and 100 Pa of each co-reactant for 10 s. optB88-vdW is close kin to rev-vdW-DF2, and RPBE has no dispersion, which can give a molecule a false barrier to landing. The model has only the film's own surface and buries free carbon only where a quantity says so, so it can miss the decomposition that ends a real window. It assumes that by-products never return, so that an uphill cycle can run, that a dose of Si or B limits itself, and that just one layer of a compound film can react in a cycle, and mixes freely. It also assumes that H and a co-reactant's own species don't crowd the precursor's, though in DFT's layers they do. Many windows rest on that, so a note gives rev-vdW-DF2's value with shared crowding where it differs. Each cycle has its own list of steps, whose choice can change a carbon-bearing precursor's growth hundreds of times, and decide whether there is any. A full layer can jam, since a step's products need their whole size in it, which can give a false lack of growth. Growth can be very sensitive to those sizes: making one residue 7% smaller cut one cycle's a hundredfold, and giving fragments that differ only in H their own sizes, in place of one, moved some onsets by over 200 K, in several functionals alike. Growth counts as the film's where it's near its composition, the precursor doesn't go on depositing with its residues, and no one foreign solid stays favoured, with over one atom a nm² of its foreign elements on the face, through all the doses (in unlimited growth, the precursor's) of the last cycle, or of most of the last ones where they swing. One usually is after some dose, so a real film may be impure. Growth doesn't count as self-limited where a longer dose of the precursor, or of a co-reactant with Al or Zn, was found to raise the deposit steeply, to several layers. All four functionals put every checked deposition from a halide, a carbonyl or RuO4 too far uphill, by about half of its enthalpy's mean size, so a lack of growth, or etching, may be false even where they agree. This model missed our pass mark against published processes (70% of each outcome right, and temperatures within 50 K, better than guessing their median and 75% in order). So did an earlier version, whose cases guided its changes. It ran at its own doses, on flat faces, and is fitted to no case, but wasn't built blind to any. Growth counted, self-limited or not, at any temperature that the paper tried, unless one foreign solid stayed favoured. The figures are rev-vdW-DF2's. Its new cases are too few for a pass. Of 6 processes that grew the metal, it grew it in 3, but all of those are just old cases with one more dose. In 6 that grew an oxide or a nitride, it grew no metal, but nothing else either. For 7 precursors, its temperatures of decomposition were a mean 219 K from the published ones (42% of the absolute temperature; +162 K with its sign), or 120 K (23%; +40 K) if their carbon can become graphite, against 85 K for guessing their median. Many of the published ones are only upper bounds, and one is disputed. On the old cases, which are no test of the changes, it grew the metal in 19 of the 24 that did (RPBE in 4, and rev-vdW-DF2 in 2 if every adsorbate crowds every other), and wrongly in 3 of the 11 that didn't. It was off by 78 K (16%; +58 K) in 18 lowest reported temperatures of growth, against 47 K for guessing, and by 267 K (50%; +255 K) in 8 of decomposition, or 126 K (24%; +37 K) with graphite, against 86 K. Temperatures outside 50 to 650 °C count as those ends, and without graphite 9 of the 15 precursors didn't decompose below 650 °C. Most of the processes that grew the metal burn the ligands of Ru, Rh or Ir, and none confirms the model's growth from a chloride, or of a silicide or an aluminide. The model also missed our pass mark on published processes for Co, Cu, Ni, Pt, W and four nitrides, with no silicide or aluminide among them. They were listed beforehand, but the model was then changed after runs on closely related cycles, and a few weren't calculated. In rev-vdW-DF2 it grew the metal in 13 of 15 that did (7 if every adsorbate crowds every other, and 4 in RPBE), though two of those were only a Cu precursor's own decomposition. The count stayed at 13 until more of nitrogen's steps were added, which made it 14, but that came after these results had been seen, so the gain is no test. It grew the metal in just 2 of 12 more that had been set aside as poorer tests. It grew a conducting nitride in 2 of 10 that did, and only from 450 °C. Of 28 that gave an oxide, another nitride or nothing, it wrongly grew the conductor in 11 (4 with that crowding), and nothing in 14. With O₂ or O₃ as the only co-reactant, all 12 processes of Co, Cu, Ni and W really gave oxides, but it gave the metal in 7. It was off by a mean 122 K (23% of the absolute temperature; +89 K with its sign) in 11 lowest reported temperatures of growth, most of all on the nitrides, against 79 K for guessing their median. In 11 temperatures of decomposition, many only bounds and none on Cu or Ni, it was off by 264 K (51%; +264 K), or 135 K (26%; +84 K) with graphite, against 66 K. Those figures count as 650 °C the 2 that didn't grow below that, and the 7 that didn't decompose (1 with graphite)."], "members": [{"member": "W((CH3)3CN)2(N(CH3)2)2", "note": "No temperature can be given in RPBE. The precursor's carbon has no sink in the model's main runs, so any that stays shuts the face, and limits the growth by assumption. A lack of deposition by the precursor alone, or a window's upper end, is therefore no sign that it's stable. In the other limit, if its carbon can also become graphite with no barrier, which may be too easy, the precursor alone first goes on depositing at 450 °C in rev-vdW-DF2. Only bare C atoms and chains become graphite, so any other fragments can jam the face, and delay that by over 100 K.", "rev-vdW-DF2": 723.0, "r²SCAN+rVV10": 798.0, "optB88-vdW": 723.0}, {"member": "W(C6H6)2", "note": "No temperature can be given in RPBE. The precursor's carbon has no sink in the model's main runs, so any that stays shuts the face, and limits the growth by assumption. A lack of deposition by the precursor alone, or a window's upper end, is therefore no sign that it's stable. In the other limit, if its carbon can also become graphite with no barrier, which may be too easy, the precursor alone first goes on depositing at 200 °C in rev-vdW-DF2. Only bare C atoms and chains become graphite, so any other fragments can jam the face, and delay that by over 100 K.", "rev-vdW-DF2": 473.0, "r²SCAN+rVV10": 498.0, "optB88-vdW": 423.0}, {"member": "W(CH3)6", "note": "No temperature can be given in RPBE. With shared crowding, 423 K. The precursor's carbon has no sink in the model's main runs, so any that stays shuts the face, and limits the growth by assumption. A lack of deposition by the precursor alone, or a window's upper end, is therefore no sign that it's stable. In the other limit, if its carbon can also become graphite with no barrier, which may be too easy, the precursor alone first goes on depositing at 100 °C in rev-vdW-DF2. Only bare C atoms and chains become graphite, so any other fragments can jam the face, and delay that by over 100 K.", "rev-vdW-DF2": 373.0, "r²SCAN+rVV10": 398.0, "optB88-vdW": 373.0}, {"member": "W(CO)6", "note": "No temperature can be given in rev-vdW-DF2, r²SCAN+rVV10, optB88-vdW and RPBE. The precursor's carbon has no sink in the model's main runs, so any that stays shuts the face, and limits the growth by assumption. A lack of deposition by the precursor alone, or a window's upper end, is therefore no sign that it's stable. In the other limit, if its carbon can also become graphite with no barrier, which may be too easy, the precursor alone still stops up to 650 °C in rev-vdW-DF2. Other residues, or fragments that don't reach bare C, can still shut the face, so that is no sign of stability either. Near or below the simulated amounts of O*, DFT's layers rebuild the face or react, so their saturation is unsure, and a real face may go on reacting."}, {"member": "WH2Cp2", "note": "With shared crowding, 448 K. As the precursor lands, a ligand already lets go of much of its hold on the metal, so its binding includes that, and its first barriers aren't those of the whole molecule. Whether a search finds such a form is partly chance, and can make similar precursors' binding differ by over 2 eV. The precursor's carbon has no sink in the model's main runs, so any that stays shuts the face, and limits the growth by assumption. A lack of deposition by the precursor alone, or a window's upper end, is therefore no sign that it's stable. In the other limit, if its carbon can also become graphite with no barrier, which may be too easy, the precursor alone first goes on depositing at 150 °C in rev-vdW-DF2. Only bare C atoms and chains become graphite, so any other fragments can jam the face, and delay that by over 100 K.", "rev-vdW-DF2": 423.0, "r²SCAN+rVV10": 448.0, "optB88-vdW": 423.0, "RPBE": 373.0}], "agreement": {"margin": 25.0, "all methods but RPBE": {"on_each_member's_sign": {"agree": 4, "disagree": 0}, "on_each_pair's_order": {"agree": 5, "disagree": 0, "too_close_to_tell": 1}}, "all methods": {"on_each_member's_sign": {"agree": 4, "disagree": 0}, "on_each_pair's_order": {"agree": 5, "disagree": 0, "too_close_to_tell": 1}}, "r²SCAN+rVV10 against rev-vdW-DF2": {"on_each_member's_sign": {"agree": 4, "disagree": 0}, "on_each_pair's_order": {"agree": 6, "disagree": 0}, "mean_difference": 37.5, "mean_absolute_difference_as_percent_of_the_mean_size": 7.5, "mean_absolute_difference_in_changes_between_members_as_percent_of_their_mean_size": 13.6}, "optB88-vdW against rev-vdW-DF2": {"on_each_member's_sign": {"agree": 4, "disagree": 0}, "on_each_pair's_order": {"agree": 5, "disagree": 0, "too_close_to_tell": 1}, "mean_difference": -12.5, "mean_absolute_difference_as_percent_of_the_mean_size": 2.5, "mean_absolute_difference_in_changes_between_members_as_percent_of_their_mean_size": 13.6}}}, {"quantity": "the width of the film's window of self-limited growth up to 400 °C, in K (25 for each temperature in it)", "methods_and_checks": ["Our own mean-field simulations of thermal ALD on one face of the film, every 25 °C from 50 to 650 °C, with rate constants from plane-wave DFT: rev-vdW-DF2's structures and vibrations, and each functional's single points. Doses are 10 Pa of the precursor for 2 s and 100 Pa of each co-reactant for 10 s. optB88-vdW is close kin to rev-vdW-DF2, and RPBE has no dispersion, which can give a molecule a false barrier to landing. The model has only the film's own surface and buries free carbon only where a quantity says so, so it can miss the decomposition that ends a real window. It assumes that by-products never return, so that an uphill cycle can run, that a dose of Si or B limits itself, and that just one layer of a compound film can react in a cycle, and mixes freely. It also assumes that H and a co-reactant's own species don't crowd the precursor's, though in DFT's layers they do. Many windows rest on that, so a note gives rev-vdW-DF2's value with shared crowding where it differs. Each cycle has its own list of steps, whose choice can change a carbon-bearing precursor's growth hundreds of times, and decide whether there is any. A full layer can jam, since a step's products need their whole size in it, which can give a false lack of growth. Growth can be very sensitive to those sizes: making one residue 7% smaller cut one cycle's a hundredfold, and giving fragments that differ only in H their own sizes, in place of one, moved some onsets by over 200 K, in several functionals alike. Growth counts as the film's where it's near its composition, the precursor doesn't go on depositing with its residues, and no one foreign solid stays favoured, with over one atom a nm² of its foreign elements on the face, through all the doses (in unlimited growth, the precursor's) of the last cycle, or of most of the last ones where they swing. One usually is after some dose, so a real film may be impure. Growth doesn't count as self-limited where a longer dose of the precursor, or of a co-reactant with Al or Zn, was found to raise the deposit steeply, to several layers. All four functionals put every checked deposition from a halide, a carbonyl or RuO4 too far uphill, by about half of its enthalpy's mean size, so a lack of growth, or etching, may be false even where they agree. This model missed our pass mark against published processes (70% of each outcome right, and temperatures within 50 K, better than guessing their median and 75% in order). So did an earlier version, whose cases guided its changes. It ran at its own doses, on flat faces, and is fitted to no case, but wasn't built blind to any. Growth counted, self-limited or not, at any temperature that the paper tried, unless one foreign solid stayed favoured. The figures are rev-vdW-DF2's. Its new cases are too few for a pass. Of 6 processes that grew the metal, it grew it in 3, but all of those are just old cases with one more dose. In 6 that grew an oxide or a nitride, it grew no metal, but nothing else either. For 7 precursors, its temperatures of decomposition were a mean 219 K from the published ones (42% of the absolute temperature; +162 K with its sign), or 120 K (23%; +40 K) if their carbon can become graphite, against 85 K for guessing their median. Many of the published ones are only upper bounds, and one is disputed. On the old cases, which are no test of the changes, it grew the metal in 19 of the 24 that did (RPBE in 4, and rev-vdW-DF2 in 2 if every adsorbate crowds every other), and wrongly in 3 of the 11 that didn't. It was off by 78 K (16%; +58 K) in 18 lowest reported temperatures of growth, against 47 K for guessing, and by 267 K (50%; +255 K) in 8 of decomposition, or 126 K (24%; +37 K) with graphite, against 86 K. Temperatures outside 50 to 650 °C count as those ends, and without graphite 9 of the 15 precursors didn't decompose below 650 °C. Most of the processes that grew the metal burn the ligands of Ru, Rh or Ir, and none confirms the model's growth from a chloride, or of a silicide or an aluminide. The model also missed our pass mark on published processes for Co, Cu, Ni, Pt, W and four nitrides, with no silicide or aluminide among them. They were listed beforehand, but the model was then changed after runs on closely related cycles, and a few weren't calculated. In rev-vdW-DF2 it grew the metal in 13 of 15 that did (7 if every adsorbate crowds every other, and 4 in RPBE), though two of those were only a Cu precursor's own decomposition. The count stayed at 13 until more of nitrogen's steps were added, which made it 14, but that came after these results had been seen, so the gain is no test. It grew the metal in just 2 of 12 more that had been set aside as poorer tests. It grew a conducting nitride in 2 of 10 that did, and only from 450 °C. Of 28 that gave an oxide, another nitride or nothing, it wrongly grew the conductor in 11 (4 with that crowding), and nothing in 14. With O₂ or O₃ as the only co-reactant, all 12 processes of Co, Cu, Ni and W really gave oxides, but it gave the metal in 7. It was off by a mean 122 K (23% of the absolute temperature; +89 K with its sign) in 11 lowest reported temperatures of growth, most of all on the nitrides, against 79 K for guessing their median. In 11 temperatures of decomposition, many only bounds and none on Cu or Ni, it was off by 264 K (51%; +264 K), or 135 K (26%; +84 K) with graphite, against 66 K. Those figures count as 650 °C the 2 that didn't grow below that, and the 7 that didn't decompose (1 with graphite)."], "members": [{"member": "W((CH3)3CN)2(N(CH3)2)2", "note": "The precursor's carbon has no sink in the model's main runs, so any that stays shuts the face, and limits the growth by assumption. A lack of deposition by the precursor alone, or a window's upper end, is therefore no sign that it's stable. In the other limit, if its carbon can also become graphite with no barrier, which may be too easy, the precursor alone first goes on depositing at 450 °C in rev-vdW-DF2. Only bare C atoms and chains become graphite, so any other fragments can jam the face, and delay that by over 100 K. Near or below the simulated amounts of O*, DFT's layers rebuild the face or react, so their saturation is unsure, and a real face may go on reacting.", "rev-vdW-DF2": 0.0, "r²SCAN+rVV10": 0.0, "optB88-vdW": 0.0, "RPBE": 0.0}, {"member": "W(C6H6)2", "note": "With shared crowding, 0 K. The precursor's own deposition leaves 0 K of rev-vdW-DF2's window if its carbon can also become graphite with no barrier. At 350 °C rev-vdW-DF2 favours solid WC after W(C6H6)2, by 0.44 eV an atom; and W17O47 after O2, by 1.70 eV an atom; and W17O47 after H2, by 0.49 eV an atom. The model keeps such atoms on top, for another dose to remove, so a real film may be less pure, or that solid. The precursor's carbon has no sink in the model's main runs, so any that stays shuts the face, and limits the growth by assumption. A lack of deposition by the precursor alone, or a window's upper end, is therefore no sign that it's stable. In the other limit, if its carbon can also become graphite with no barrier, which may be too easy, the precursor alone first goes on depositing at 200 °C in rev-vdW-DF2. Only bare C atoms and chains become graphite, so any other fragments can jam the face, and delay that by over 100 K. Near or below the simulated amounts of O*, DFT's layers rebuild the face or react, so their saturation is unsure, and a real face may go on reacting.", "rev-vdW-DF2": 125.0, "r²SCAN+rVV10": 0.0, "optB88-vdW": 100.0, "RPBE": 0.0}, {"member": "W(CH3)6", "note": "With shared crowding, 0 K. The precursor's own deposition leaves 0 K of rev-vdW-DF2's window if its carbon can also become graphite with no barrier. At 300 °C rev-vdW-DF2 favours solid C after W(CH3)6, by 0.58 eV an atom; and W17O47 after O2, by 1.75 eV an atom; and W17O47 after H2, by 0.67 eV an atom. The model keeps such atoms on top, for another dose to remove, so a real film may be less pure, or that solid. The precursor's carbon has no sink in the model's main runs, so any that stays shuts the face, and limits the growth by assumption. A lack of deposition by the precursor alone, or a window's upper end, is therefore no sign that it's stable. In the other limit, if its carbon can also become graphite with no barrier, which may be too easy, the precursor alone first goes on depositing at 100 °C in rev-vdW-DF2. Only bare C atoms and chains become graphite, so any other fragments can jam the face, and delay that by over 100 K. At 125 °C in r²SCAN+rVV10 the cycles don't settle, but swing, and their mean is given. Such swings need the model's uniform layer, and may not be real. Near or below the simulated amounts of O*, DFT's layers rebuild the face or react, so their saturation is unsure, and a real face may go on reacting.", "rev-vdW-DF2": 250.0, "r²SCAN+rVV10": 100.0, "optB88-vdW": 150.0, "RPBE": 0.0}, {"member": "W(CO)6", "note": "The precursor's carbon has no sink in the model's main runs, so any that stays shuts the face, and limits the growth by assumption. A lack of deposition by the precursor alone, or a window's upper end, is therefore no sign that it's stable. In the other limit, if its carbon can also become graphite with no barrier, which may be too easy, the precursor alone still stops up to 650 °C in rev-vdW-DF2. Other residues, or fragments that don't reach bare C, can still shut the face, so that is no sign of stability either. Growth counts as self-limited at 625 to 650 °C in optB88-vdW, but may not be saturated, since at up to 100 K less the deposit rises steeply with a longer dose. Near or below the simulated amounts of O*, DFT's layers rebuild the face or react, so their saturation is unsure, and a real face may go on reacting.", "rev-vdW-DF2": 0.0, "r²SCAN+rVV10": 0.0, "optB88-vdW": 50.0, "RPBE": 0.0}, {"member": "WBr5", "note": "WBr4 (which is assumed to be as volatile as WCl4) leaves as fast as its vapour pressure in the model allows at 150 °C in rev-vdW-DF2; 200 °C in optB88-vdW. That rate is an upper bound, and the pressure can be several powers of ten off, so any etching, onset or end of growth there is unsure. Near or below the simulated amounts of O*, DFT's layers rebuild the face or react, so their saturation is unsure, and a real face may go on reacting.", "rev-vdW-DF2": 0.0, "r²SCAN+rVV10": 0.0, "optB88-vdW": 0.0, "RPBE": 0.0}, {"member": "WCl5", "note": "WCl4 leaves as fast as its vapour pressure in the model allows at 125 °C in rev-vdW-DF2; 75 °C in r²SCAN+rVV10; 150 °C in optB88-vdW. That rate is an upper bound, and the pressure can be several powers of ten off, so any etching, onset or end of growth there is unsure. Near or below the simulated amounts of O*, DFT's layers rebuild the face or react, so their saturation is unsure, and a real face may go on reacting.", "rev-vdW-DF2": 0.0, "r²SCAN+rVV10": 0.0, "optB88-vdW": 0.0, "RPBE": 0.0}, {"member": "WCl6", "note": "WCl5 leaves as fast as its vapour pressure in the model allows at 50 °C in optB88-vdW. That rate is an upper bound, and the pressure can be several powers of ten off, so any etching, onset or end of growth there is unsure. Near or below the simulated amounts of O*, DFT's layers rebuild the face or react, so their saturation is unsure, and a real face may go on reacting.", "rev-vdW-DF2": 0.0, "r²SCAN+rVV10": 0.0, "optB88-vdW": 0.0, "RPBE": 0.0}, {"member": "WH2Cp2", "note": "With shared crowding, 0 K. The precursor's own deposition leaves 0 K of rev-vdW-DF2's window if its carbon can also become graphite with no barrier. At 350 °C rev-vdW-DF2 favours solid C after WH2Cp2, by 1.41 eV an atom; and W17O47 after O2, by 1.70 eV an atom; and W17O47 after H2, by 0.49 eV an atom. The model keeps such atoms on top, for another dose to remove, so a real film may be less pure, or that solid. As the precursor lands, a ligand already lets go of much of its hold on the metal, so its binding includes that, and its first barriers aren't those of the whole molecule. Whether a search finds such a form is partly chance, and can make similar precursors' binding differ by over 2 eV. The precursor's carbon has no sink in the model's main runs, so any that stays shuts the face, and limits the growth by assumption. A lack of deposition by the precursor alone, or a window's upper end, is therefore no sign that it's stable. In the other limit, if its carbon can also become graphite with no barrier, which may be too easy, the precursor alone first goes on depositing at 150 °C in rev-vdW-DF2. Only bare C atoms and chains become graphite, so any other fragments can jam the face, and delay that by over 100 K. Near or below the simulated amounts of O*, DFT's layers rebuild the face or react, so their saturation is unsure, and a real face may go on reacting.", "rev-vdW-DF2": 125.0, "r²SCAN+rVV10": 50.0, "optB88-vdW": 125.0, "RPBE": 100.0}, {"member": "WO2Cl2", "note": "In rev-vdW-DF2 WO2Cl2's dose is over 10,000 times its vapour pressure at 50 °C, so it would probably just condense there. The model doesn't let it, so any growth there may be false. Near or below the simulated amounts of O*, DFT's layers rebuild the face or react, so their saturation is unsure, and a real face may go on reacting.", "rev-vdW-DF2": 0.0, "r²SCAN+rVV10": 0.0, "optB88-vdW": 0.0, "RPBE": 0.0}, {"member": "WOCl4", "note": "WCl4 leaves as fast as its vapour pressure in the model allows at 75 °C in r²SCAN+rVV10. That rate is an upper bound, and the pressure can be several powers of ten off, so any etching, onset or end of growth there is unsure. Near or below the simulated amounts of O*, DFT's layers rebuild the face or react, so their saturation is unsure, and a real face may go on reacting.", "rev-vdW-DF2": 0.0, "r²SCAN+rVV10": 0.0, "optB88-vdW": 0.0, "RPBE": 0.0}], "agreement": {"margin": 25.0, "all methods but RPBE": {"on_each_member's_sign": {"agree": 2, "disagree": 0, "too_close_to_tell": 8}, "on_each_pair's_order": {"agree": 15, "disagree": 0, "too_close_to_tell": 30}}, "all methods": {"on_each_member's_sign": {"agree": 1, "disagree": 0, "too_close_to_tell": 9}, "on_each_pair's_order": {"agree": 7, "disagree": 1, "too_close_to_tell": 37}}, "r²SCAN+rVV10 against rev-vdW-DF2": {"on_each_member's_sign": {"agree": 2, "disagree": 0, "too_close_to_tell": 8}, "on_each_pair's_order": {"agree": 16, "disagree": 0, "too_close_to_tell": 29}, "mean_difference": -35.0, "mean_absolute_difference_as_percent_of_the_mean_size": 70.0, "mean_absolute_difference_in_changes_between_members_as_percent_of_their_mean_size": 69.3}, "optB88-vdW against rev-vdW-DF2": {"on_each_member's_sign": {"agree": 3, "disagree": 0, "too_close_to_tell": 7}, "on_each_pair's_order": {"agree": 22, "disagree": 0, "too_close_to_tell": 23}, "mean_difference": -7.5, "mean_absolute_difference_as_percent_of_the_mean_size": 35.0, "mean_absolute_difference_in_changes_between_members_as_percent_of_their_mean_size": 40.7}, "RPBE against rev-vdW-DF2": {"on_each_member's_sign": {"agree": 1, "disagree": 0, "too_close_to_tell": 9}, "on_each_pair's_order": {"agree": 7, "disagree": 1, "too_close_to_tell": 37}, "mean_difference": -40.0, "mean_absolute_difference_as_percent_of_the_mean_size": 80.0, "mean_absolute_difference_in_changes_between_members_as_percent_of_their_mean_size": 86.7}}}]}